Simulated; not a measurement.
{"formula": "Ca3CrN4", "space_group": "Pbca", "property": "orbital make-up of the electronic states", "method": {"name": "r²SCAN, with Löwdin's projections of the states", "program": "our DFT code", "known_error": "In our tests on 61 crystals, our DFT code and VASP agreed within 0.05 eV on a centre and 1 point on a share nine times in ten, but another choice of orbitals often changes a share by 10 to 60% of itself, and typically moves a centre by 0.1 eV, or by 0.3 for an early metal's d and 0.7 for a metal's p."}, "notes": ["Our DFT code projects the states on free atoms' orbitals, made orthogonal by Löwdin's method, and our own script averages over energy, so counts and shares are approximate.", "A shell's centre is the mean energy of the middle 80% of its filled states, over all its element's atoms, and its marks are the means around their 10% and 90% points. Its count includes its share of the bonds, so a formally empty shell has one too.", "What a shell has below the lowest energy that is counted, as in the 2s bands of N, O and F, is left out, so its count can be short.", "Energies are from the valence-band top, and states are counted down to −12 eV. A shell may have gaps between its marks, so its centre is a mean and needn't be a level. Weight in a distant band can pull a mark far out, and the centre too.", "The shares of the highest filled and the lowest empty state are means over any states that are degenerate with them. Those within 0.3 eV can differ, since a flatter band nearby can outweigh that state.", "The rest of the states lies in shells that aren't named, such as most elements' outer s, or in no orbital, as between the atoms. Most metals' empty p shells aren't projected on, so their neighbours' counts and shares take in part of that weight.", "The empty d shell of Ca is projected on for the shares, and not for the counts.", "The d shell of Ca is wide enough to take in part of the neighbours' states, so its weight in the filled states can be too high.", "The remaining notes are on the crystal's structure and ground state.", "The gap in r²SCAN is typically 20 to 30% too narrow, by our tests."], "structure": {"cell": {"a": 8.981, "b": 10.711, "c": 9.741}, "sites": [["Ca", "8c", 0.0259, 0.1042, 0.1275], ["Ca", "8c", 0.132, 0.6424, 0.0255], ["Ca", "8c", 0.1962, 0.1146, 0.7105], ["Cr", "8c", 0.1915, 0.1119, 0.3991], ["N", "8c", 0.0592, 0.0054, 0.3415], ["N", "8c", 0.1117, 0.2246, 0.5004], ["N", "8c", 0.1859, 0.5305, 0.5042], ["N", "8c", 0.2137, 0.6775, 0.2628]], "relaxed_in": "r²SCAN", "starting_structure": "a guess, made by putting other elements into another crystal's structure, and relaxing or resizing it with learned potentials"}, "values": {"filled_shells": {"Cr 3d": {"electrons_per_atom": 4.2, "centre_eV": -3.28, "lower_mark_eV": -3.8, "upper_mark_eV": -2.6}, "N 2p": {"electrons_per_atom": 4.4, "centre_eV": -1.99, "lower_mark_eV": -3.5, "upper_mark_eV": -0.4}}, "shares_within_0.3_eV_of_the_valence_band_top_percent": {"N 2p": 88, "Ca 3d": 9, "Cr 3d": 1, "the rest": 2}, "shares_within_0.3_eV_of_the_conduction_band_bottom_percent": {"Cr 3d": 48, "Ca 3d": 23, "N 2p": 21, "the rest": 8}, "shares_of_the_highest_filled_state_percent": {"N 2p": 90, "Ca 3d": 7, "the rest": 2}, "shares_of_the_lowest_empty_state_percent": {"Cr 3d": 48, "Ca 3d": 24, "N 2p": 19, "the rest": 8}}, "ground_state": {"method": "r²SCAN", "program": "our DFT code", "energy_above_hull_meV_per_atom": 0, "magnetic_order": "none"}, "run_times": {"this_property": ["Our DFT code, r²SCAN single point with density of states, 2 runs (64 atoms, 3×3×3 k-mesh, 252-point k-mesh for the density of states): 4.0 to 7.6 min each on 16 vCPUs.", "Of these, the runs added for the analysis of the shells (methods run: r²SCAN) used 65 vCPU-minutes.", "Of these, the runs added for the analysis of the band edges (methods run: r²SCAN) used 2.0 vCPU-hours.", "A calculation may also rest on runs that weren't added for it."]}}